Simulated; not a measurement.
{"material": "R-3m PtTe(0001) on I4₁/amd ZrSiO₄(100)", "family": "metals on semiconductors and insulators", "design": {"substrate": "ZrSiO4", "film": "PtTe", "fit": 1}, "method": "One abrupt interface between two stoichiometric slabs in vacuum, at 0 K, with the film strained to the substrate. Each crystal was relaxed beforehand in r²SCAN+rVV10 in VASP. The learned potential PET-MAD ranked its faces and endings, and with D3 chose the arrangement, and but for a ferromagnet set the film's thinning and inner displacements and each slab's far face, which DFT holds as they are. r²SCAN+rVV10 in our DFT code (PAW, 480 eV, dipole correction) relaxed up to 6 Å on each side of the interface, and the same atoms of each slab alone, for up to three pairs of endings. The values are those of the pair with the highest work of separation less what its two cuts cost in the potential. Band edges are those of the unstrained bulk crystals in HSE06, plus any spin–orbit shift from r²SCAN in VASP, lined up by the atoms' potentials in each slab's middle, and followed to the interface along any field there.", "check_against_measurements": {"summary": "The barriers were compared with published measurements on 249 pairs, whatever face was measured and with a pair's two barriers related by its measured gap, and were 0.45 eV off for electrons and 0.53 for holes (root mean square), with the largest misses on wide gaps. Their differences between two substrates under one metal beat predicting none, though for electrons only narrowly without the gaps of over 5 eV, but those between two metals on one substrate didn't: they were 0.44 eV off against 0.38, though 70% of those measured at 0.2 eV or more had the right sign. The works were compared with those of 62 pairs, mostly from liquid drops on ceramics or glass and then raised by 28% (the median by which the solid metals' calculated surface energies exceed their liquids' measured surface tensions), and were 0.76 J/m² too high on average, most of all on nitrides, SiC and diamond, and their differences were worse than predicting none (1.04 against 0.54 J/m²). The dipole is unchecked. Where two metals' barriers were calculated to differ by 0.65 eV or more, the measured difference was typically a third of that, so a ranking of metals is the calculation's, and may not hold in real contacts. The 25 electron barriers that were calculated at 0.6 eV or less, with 1.5 eV or more for holes, were 0.5 eV too low on average. About a fifth of the library was added after this comparison: most of its magnets, ordered alloys and semimetals, every crystal of over 24 atoms, and those with Pr, Nd or a noble gas. Eleven electron barriers with those metals, seven of them Cr's, were then 0.77 eV off, or 0.43 without Cr on BN, which was 2.2 eV too low. Three more were stopped unfinished.", "properties": {"electron barrier": {"bar": "missed, with an error in a change of substrate of 0.63 eV, against a bar of 0.40 and 1.31 for predicting no change", "least_change_taken_as_resolved": "0.65 eV"}, "hole barrier": {"bar": "missed, with an error in a change of substrate of 0.80 eV, against a bar of 0.40 and 1.71 for predicting no change", "least_change_taken_as_resolved": "0.8 eV"}}, "failed": {"a barrier's change between two metals on one substrate": "an error of 0.44 eV, against a bar of 0.40 and 0.38 for predicting no change", "work of separation": "an error in a change of 1.04 J/m², against a bar of 0.45 and 0.54 for predicting no change"}}, "known_limit": "Against measurements of liquid metals on crystals with a gap, this method's works of separation did worse than predicting no change. They are those of ideal, clean faces, and can be many times the measured ones, above all on diamond, SiC and nitrides.", "warnings": ["Nothing tests whether the two crystals would react, or whether this interface could be grown. Other faces, endings or oxygen contents can give very different values."], "substrate": {"formula": "ZrSiO4", "space_group": "I4_1/amd", "lattice_lengths_A": [6.605, 6.605, 5.99], "face": "(100)", "cells_in_the_ending": 1, "outer_planes_before_relaxing": "O₂, Zr₂Si₂O₄ at 1.2 Å, O₂ at 2.4 Å", "hse06_gap_eV": 6.49, "spin_orbit_coupling_included": true, "bare_ionisation_energy_eV": 9.0, "bare_electron_affinity_eV": 2.51}, "film": {"formula": "PtTe", "space_group": "R-3m", "lattice_lengths_A": [3.96, 3.96, 20.328], "face": "(0001)", "cells_in_the_ending": 1, "outer_planes_before_relaxing": "Te, Pt at 1.2 Å, Pt at 2.7 Å", "bare_work_function_eV": 4.72}, "fit": "6 cells of PtTe(0001) on 2 of ZrSiO₄(100), with [10-10] along [010], in 79.1 Å² and 192 atoms; the film is strained by +0.8% and −3.7% in the plane and +2.3% along its normal", "values": {"electron_barrier_eV": 2.31, "hole_barrier_eV": 4.18, "work_of_separation_J_per_m2": 0.37, "shortest_distance_across_A": 3.15, "interface_dipole_eV": -0.11}, "standard_errors": {}, "definitions": {"electron_barrier_eV": "The substrate's conduction edge less the Fermi level.", "hole_barrier_eV": "The Fermi level less the substrate's valence edge.", "work_of_separation_J_per_m2": "The energy to part the interface into two relaxed slabs, with the film still strained.", "shortest_distance_across_A": "The shortest distance between an atom of the substrate and one of the film.", "interface_dipole_eV": "How far joining raises the film's levels against the substrate's, from where a common vacuum level puts them."}, "search": ["the learned potential PET-MAD, with D3's dispersion, relaxed 32 placings, and has a work of separation of 0.43 J/m² for this one", "ZrSiO₄ ends, before relaxing and in one cell of its face, in O₂, Zr₂Si₂O₄ at 1.2 Å, O₂ at 2.4 Å", "PtTe ends, before relaxing and in one cell of its face, in Te, Pt at 1.2 Å, Pt at 2.7 Å"], "other_endings": [], "bonding": "shortest distance across 3.15 Å (Te–O, the film's atom first); contacts within 1.17 times their covalent radii and 0.7 Å of both atoms' shortest: none", "structure": {"cell_A": [[0.0, 6.605, 0.0], [-11.979, 0.0, 0.0], [0.0, 0.0, 46.08]], "symbols": "O O Zr Zr Si Si O O O O O O O O Zr Zr Si Si O O O O O O O O Zr Zr Si Si O O O O O O O O Zr Zr Si Si O O O O O O O O Zr Zr Si Si O O O O O O O O Zr Zr Si Si O O O O O O O O Zr Zr Si Si O O O O O O O O Zr Zr Si Si O O O O O O O O Zr Zr Si Si O O O O O O O O Zr Zr Si Si O O O O O O O O Zr Zr Si Si O O O O O O O O Zr Zr Si Si O O O O O O Te Pt Pt Te Te Pt Pt Te Te Pt Pt Te Te Pt Pt Te Te Pt Pt Te Te Pt Pt Te Te Pt Pt Te Te Pt Pt Te Te Pt Pt Te Te Pt Pt Te Te Pt Pt Te Te Pt Pt Te", "substrate_atoms": 144, "positions_from_the_learned_potential_A": [[-1.24, 3.3, 6.93], [-0.26, 6.6, 6.93], [-4.56, 6.6, 8.15], [-2.92, 3.3, 8.15], [-6.02, 3.3, 7.99], [-1.47, 6.6, 7.99], [-4.88, 2.11, 7.98], [-2.6, 1.19, 7.98], [-4.88, 4.49, 7.98], [-2.6, 5.41, 7.98], [-0.49, 6.6, 9.34], [-1.01, 3.3, 9.34], [-4.09, 6.6, 10.19], [-3.4, 3.3, 10.19], [-1.48, 3.3, 11.4], [-6.01, 6.61, 11.4], [-3.0, 6.6, 11.41], [-4.48, 3.3, 11.41], [-1.93, 5.38, 11.41], [-5.55, 4.52, 11.41], [-1.93, 1.22, 11.41], [-5.55, 2.08, 11.41], [-3.42, 3.3, 12.63], [-4.07, 0.0, 12.63], [-1.07, 3.3, 13.49], [-0.42, 0.0, 13.49], [-4.49, 0.0, 14.71], [-2.99, 3.3, 14.71], [-5.99, 3.3, 14.71], [-1.5, 0.0, 14.71], [-4.92, 2.08, 14.71], [-2.57, 1.22, 14.71], [-4.92, 4.52, 14.71], [-2.57, 5.39, 14.71], [-0.42, 0.0, 15.93], [-1.07, 3.3, 15.93], [-4.07, 0.0, 16.79], [-3.42, 3.3, 16.79], [-1.5, 3.3, 18.01], [-5.99, 0.0, 18.01], [-2.99, 0.0, 18.01], [-4.49, 3.3, 18.01], [-1.92, 5.39, 18.01], [-5.57, 4.52, 18.01], [-1.92, 1.22, 18.01], [-5.57, 2.08, 18.01], [-3.42, 3.3, 19.23], [-4.07, 0.0, 19.23], [-1.07, 3.3, 20.1], [-0.42, 0.0, 20.1], [-4.48, 0.0, 21.29], [-3.01, 3.3, 21.29], [-5.99, 3.3, 21.31], [-1.49, 0.0, 21.31], [-4.93, 2.08, 21.32], [-2.56, 1.22, 21.32], [-4.93, 4.52, 21.32], [-2.56, 5.39, 21.32], [-0.41, 0.0, 22.54], [-1.09, 3.31, 22.53], [-4.02, 6.6, 23.38], [-3.47, 3.3, 23.38], [-1.55, 3.29, 24.55], [-5.93, 6.6, 24.55], [-3.03, 6.59, 24.7], [-4.46, 3.29, 24.7], [-1.89, 5.4, 24.73], [-5.59, 4.48, 24.72], [-1.9, 1.18, 24.72], [-5.59, 2.1, 24.73], [-3.27, 3.27, 25.79], [-4.21, 6.57, 25.79], [-7.23, 3.3, 6.93], [-6.25, 6.6, 6.93], [-10.55, 6.6, 8.15], [-8.91, 3.3, 8.15], [-0.03, 3.3, 7.99], [-7.46, 6.6, 7.99], [-10.87, 2.11, 7.98], [-8.59, 1.19, 7.98], [-10.87, 4.49, 7.98], [-8.59, 5.41, 7.98], [-6.48, 6.6, 9.34], [-7.0, 3.3, 9.34], [-10.08, 6.6, 10.19], [-9.39, 3.3, 10.19], [-7.47, 3.3, 11.4], [-0.02, 6.61, 11.4], [-8.99, 6.6, 11.41], [-10.47, 3.3, 11.41], [-7.92, 5.38, 11.41], [-11.54, 4.52, 11.41], [-7.92, 1.22, 11.41], [-11.54, 2.08, 11.41], [-9.41, 3.3, 12.63], [-10.06, 0.0, 12.63], [-7.06, 3.3, 13.49], [-6.41, 0.0, 13.49], [-10.48, 0.0, 14.71], [-8.98, 3.3, 14.71], [0.0, 3.3, 14.71], [-7.49, 0.0, 14.71], [-10.91, 2.08, 14.71], [-8.56, 1.22, 14.71], [-10.91, 4.52, 14.71], [-8.56, 5.39, 14.71], [-6.41, 0.0, 15.93], [-7.06, 3.3, 15.93], [-10.06, 0.0, 16.79], [-9.41, 3.3, 16.79], [-7.49, 3.3, 18.01], [0.0, 0.0, 18.01], [-8.98, 0.0, 18.01], [-10.48, 3.3, 18.01], [-7.91, 5.39, 18.01], [-11.56, 4.52, 18.01], [-7.91, 1.22, 18.01], [-11.56, 2.08, 18.01], [-9.41, 3.3, 19.23], [-10.06, 0.0, 19.23], [-7.06, 3.3, 20.1], [-6.41, 0.0, 20.1], [-10.46, 0.0, 21.29], [-9.0, 3.3, 21.29], [-0.0, 3.3, 21.31], [-7.48, 0.0, 21.31], [-10.92, 2.08, 21.32], [-8.55, 1.22, 21.32], [-10.92, 4.53, 21.32], [-8.55, 5.39, 21.32], [-6.4, 0.0, 22.53], [-7.08, 3.3, 22.54], [-10.01, 0.01, 23.39], [-9.46, 3.31, 23.39], [-7.54, 3.32, 24.55], [-11.92, 0.01, 24.55], [-9.02, 0.02, 24.71], [-10.45, 3.32, 24.71], [-7.88, 5.43, 24.72], [-11.58, 4.51, 24.74], [-7.89, 1.21, 24.73], [-11.58, 2.13, 24.72], [-9.26, 3.35, 25.8], [-10.2, 0.04, 25.79], [-0.75, 5.74, 39.15], [-10.73, 4.69, 37.86], [-0.75, 3.63, 36.36], [-10.73, 2.58, 35.07], [-10.74, 4.78, 32.35], [-0.75, 3.75, 31.02], [-0.74, 6.0, 29.54], [-10.74, 4.89, 28.28], [-4.74, 5.74, 39.15], [-2.75, 4.69, 37.86], [-4.74, 3.63, 36.36], [-2.74, 2.58, 35.07], [-2.75, 4.8, 32.31], [-4.74, 3.75, 31.02], [-4.75, 6.01, 29.52], [-2.74, 4.97, 28.27], [-2.75, 2.43, 39.15], [-0.75, 1.39, 37.86], [-2.74, 0.33, 36.36], [-0.75, 5.88, 35.07], [-0.76, 1.49, 32.31], [-2.76, 0.45, 31.02], [-2.74, 2.7, 29.51], [-0.75, 1.64, 28.23], [-8.74, 5.74, 39.15], [-6.74, 4.69, 37.86], [-8.73, 3.63, 36.36], [-6.74, 2.58, 35.07], [-6.74, 4.79, 32.31], [-8.76, 3.72, 31.06], [-8.75, 5.95, 29.54], [-6.74, 4.95, 28.23], [-6.74, 2.43, 39.15], [-4.74, 1.39, 37.86], [-6.74, 0.33, 36.36], [-4.74, 5.88, 35.07], [-4.75, 1.5, 32.31], [-6.75, 0.45, 31.02], [-6.76, 2.7, 29.54], [-4.75, 1.67, 28.27], [-10.73, 2.43, 39.15], [-8.74, 1.39, 37.86], [-10.73, 0.33, 36.36], [-8.73, 5.88, 35.07], [-8.73, 1.47, 32.35], [-10.72, 0.42, 31.06], [-10.72, 2.65, 29.54], [-8.73, 1.59, 28.28]], "relaxed_positions_A": [[-1.24, 3.3, 6.93], [-0.26, 6.6, 6.93], [-4.56, 6.6, 8.15], [-2.92, 3.3, 8.15], [-6.02, 3.3, 7.99], [-1.47, 6.6, 7.99], [-4.88, 2.11, 7.98], [-2.6, 1.19, 7.98], [-4.88, 4.49, 7.98], [-2.6, 5.41, 7.98], [-0.49, 6.6, 9.34], [-1.01, 3.3, 9.34], [-4.09, 6.6, 10.19], [-3.4, 3.3, 10.19], [-1.48, 3.3, 11.4], [-6.01, 6.61, 11.4], [-3.0, 6.6, 11.41], [-4.48, 3.3, 11.41], [-1.93, 5.38, 11.41], [-5.55, 4.52, 11.41], [-1.93, 1.22, 11.41], [-5.55, 2.08, 11.41], [-3.42, 3.3, 12.63], [-4.07, 0.0, 12.63], [-1.07, 3.3, 13.49], [-0.42, 0.0, 13.49], [-4.49, 0.0, 14.71], [-2.99, 3.3, 14.71], [-5.99, 3.3, 14.71], [-1.5, 0.0, 14.71], [-4.92, 2.08, 14.71], [-2.57, 1.22, 14.71], [-4.92, 4.52, 14.71], [-2.57, 5.39, 14.71], [-0.42, 0.0, 15.93], [-1.07, 3.3, 15.93], [-4.07, 0.0, 16.79], [-3.42, 3.3, 16.79], [-1.5, 3.3, 18.01], [-5.99, 0.0, 18.01], [-2.99, 0.0, 18.01], [-4.49, 3.3, 18.01], [-1.92, 5.39, 18.01], [-5.57, 4.52, 18.01], [-1.92, 1.22, 18.01], [-5.57, 2.08, 18.01], [-3.42, 3.3, 19.23], [-4.07, 0.0, 19.23], [-1.07, 3.3, 20.1], [-0.42, 0.0, 20.1], [-4.48, 0.0, 21.31], [-3.01, 3.3, 21.31], [-6.0, 3.3, 21.32], [-1.49, 0.0, 21.32], [-4.93, 2.08, 21.31], [-2.56, 1.22, 21.31], [-4.93, 4.52, 21.31], [-2.56, 5.38, 21.31], [-0.4, -0.0, 22.53], [-1.09, 3.31, 22.53], [-4.01, 6.6, 23.37], [-3.48, 3.3, 23.37], [-1.55, 3.3, 24.58], [-5.93, 6.6, 24.58], [-3.02, 6.6, 24.7], [-4.47, 3.29, 24.7], [-1.89, 5.41, 24.72], [-5.6, 4.49, 24.69], [-1.89, 1.18, 24.69], [-5.6, 2.11, 24.72], [-3.27, 3.28, 25.77], [-4.22, 6.58, 25.77], [-7.23, 3.3, 6.93], [-6.25, 6.6, 6.93], [-10.55, 6.6, 8.15], [-8.91, 3.3, 8.15], [-0.03, 3.3, 7.99], [-7.46, 6.6, 7.99], [-10.87, 2.11, 7.98], [-8.59, 1.19, 7.98], [-10.87, 4.49, 7.98], [-8.59, 5.41, 7.98], [-6.48, 6.6, 9.34], [-7.0, 3.3, 9.34], [-10.08, 6.6, 10.19], [-9.39, 3.3, 10.19], [-7.47, 3.3, 11.4], [-0.02, 6.61, 11.4], [-8.99, 6.6, 11.41], [-10.47, 3.3, 11.41], [-7.92, 5.38, 11.41], [-11.54, 4.52, 11.41], [-7.92, 1.22, 11.41], [-11.54, 2.08, 11.41], [-9.41, 3.3, 12.63], [-10.06, 0.0, 12.63], [-7.06, 3.3, 13.49], [-6.41, 0.0, 13.49], [-10.48, 0.0, 14.71], [-8.98, 3.3, 14.71], [0.0, 3.3, 14.71], [-7.49, 0.0, 14.71], [-10.91, 2.08, 14.71], [-8.56, 1.22, 14.71], [-10.91, 4.52, 14.71], [-8.56, 5.39, 14.71], [-6.41, 0.0, 15.93], [-7.06, 3.3, 15.93], [-10.06, 0.0, 16.79], [-9.41, 3.3, 16.79], [-7.49, 3.3, 18.01], [0.0, 0.0, 18.01], [-8.98, 0.0, 18.01], [-10.48, 3.3, 18.01], [-7.91, 5.39, 18.01], [-11.56, 4.52, 18.01], [-7.91, 1.22, 18.01], [-11.56, 2.08, 18.01], [-9.41, 3.3, 19.23], [-10.06, 0.0, 19.23], [-7.06, 3.3, 20.1], [-6.41, 0.0, 20.1], [-10.47, 0.0, 21.32], [-9.0, 3.3, 21.32], [-0.01, 3.3, 21.32], [-7.48, 0.0, 21.32], [-10.92, 2.08, 21.31], [-8.55, 1.22, 21.31], [-10.92, 4.52, 21.31], [-8.55, 5.39, 21.31], [-6.39, 0.0, 22.53], [-7.09, 3.3, 22.53], [-10.0, 0.01, 23.38], [-9.46, 3.31, 23.38], [-7.54, 3.32, 24.58], [-11.92, 0.01, 24.58], [-9.01, 0.01, 24.71], [-10.45, 3.32, 24.71], [-7.88, 5.43, 24.7], [-11.59, 4.5, 24.73], [-7.88, 1.2, 24.73], [-11.58, 2.12, 24.7], [-9.25, 3.34, 25.78], [-10.21, 0.03, 25.78], [-0.75, 5.72, 39.26], [-10.74, 4.67, 37.97], [-0.75, 3.61, 36.47], [-10.74, 2.56, 35.17], [-10.74, 4.77, 32.44], [-0.74, 3.77, 31.11], [-0.74, 6.02, 29.62], [-10.75, 4.9, 28.39], [-4.75, 5.72, 39.26], [-2.75, 4.67, 37.97], [-4.75, 3.61, 36.47], [-2.75, 2.56, 35.17], [-2.75, 4.78, 32.42], [-4.73, 3.73, 31.12], [-4.76, 5.98, 29.62], [-2.74, 4.96, 28.39], [-2.75, 2.41, 39.26], [-0.75, 1.37, 37.97], [-2.75, 0.31, 36.47], [-0.75, 5.86, 35.17], [-0.75, 1.49, 32.37], [-2.77, 0.43, 31.12], [-2.73, 2.68, 29.62], [-0.75, 1.65, 28.28], [-8.74, 5.72, 39.26], [-6.74, 4.67, 37.97], [-8.74, 3.61, 36.47], [-6.74, 2.56, 35.17], [-6.74, 4.79, 32.37], [-8.77, 3.71, 31.14], [-8.73, 5.95, 29.63], [-6.74, 4.96, 28.28], [-6.74, 2.41, 39.26], [-4.75, 1.37, 37.97], [-6.74, 0.31, 36.47], [-4.75, 5.86, 35.17], [-4.75, 1.48, 32.42], [-6.75, 0.47, 31.11], [-6.75, 2.71, 29.62], [-4.76, 1.65, 28.39], [-10.74, 2.41, 39.26], [-8.74, 1.37, 37.97], [-10.74, 0.31, 36.47], [-8.74, 5.86, 35.17], [-8.74, 1.47, 32.44], [-10.71, 0.41, 31.14], [-10.74, 2.64, 29.63], [-8.73, 1.6, 28.39]], "largest_force_eV_per_A": 0.062}, "run_times": ["structure search with the learned potential PET-MAD and D3 (192 atoms): 486 s on 16 vCPUs (AMD EPYC).", "r²SCAN+rVV10 potentials and edges of a bulk crystal in our DFT code (12 atoms): 5 s on 16 vCPUs (AMD EPYC).", "HSE06 band edges of a bulk crystal in our DFT code (12 atoms): 9 s on 16 vCPUs (AMD EPYC).", "r²SCAN+rVV10 relaxation of a slab in our DFT code, 3 runs (48 to 192 atoms): 72 to 919 s each on 16 vCPUs (AMD EPYC).", "r²SCAN+rVV10 single point of a slab in our DFT code (192 atoms): 285 s on 60 vCPUs (AMD EPYC).", "r²SCAN+rVV10 single point of a slab in our DFT code, 2 runs (48 to 144 atoms): 44 to 119 s each on 16 vCPUs (AMD EPYC)."]}